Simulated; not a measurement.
{"material": "P4/mmm MnPt(110) on P31c Si₃N₄(10-10)", "family": "metals on semiconductors and insulators", "design": {"substrate": "Si3N4 P31c", "film": "MnPt", "fit": 1}, "method": "One abrupt interface between two stoichiometric slabs in vacuum, at 0 K, with the film strained to the substrate. Indices are on the axes of each space group's standard setting. Each crystal was relaxed beforehand in r²SCAN+rVV10 in VASP. The learned potential PET-MAD ranked its faces and endings, and with D3 chose the arrangement, and but for magnetic metals and some other magnets set the film's thinning and inner displacements and each slab's far face, which DFT holds as they are. r²SCAN+rVV10 in our DFT code (PAW, 480 eV, dipole correction) relaxed up to 6 Å on each side of the interface, and the same atoms of each slab alone, for up to three pairs of endings. The values are those of the pair with the highest work of separation less the cost of its two cuts, which is the potential's less what the bare slabs gain in DFT. Band edges are those of the unstrained bulk crystals in HSE06, plus any spin–orbit shift from r²SCAN in VASP, lined up by the atoms' potentials in each slab's middle, and followed to the interface along any field there.", "check_against_measurements": {"summary": "The barriers were compared with published measurements on 249 pairs, whatever face was measured and with a pair's two barriers related by its measured gap, and were 0.45 eV off for electrons and 0.53 for holes (root mean square), with the largest misses on wide gaps. Their differences between two substrates under one metal beat predicting none, though for electrons only narrowly without the gaps of over 5 eV, but those between two metals on one substrate didn't: they were 0.44 eV off against 0.38, though 70% of those measured at 0.2 eV or more had the right sign. The works were compared with those of 62 pairs, mostly from liquid drops on ceramics or glass and then raised by 28% (the median by which the solid metals' calculated surface energies exceed their liquids' measured surface tensions), and were 0.76 J/m² too high on average, most of all on nitrides, SiC and diamond, and their differences were worse than predicting none (1.04 against 0.54 J/m²). The dipole is unchecked. Where two metals' barriers were calculated to differ by 0.65 eV or more, the measured difference was typically a third of that, so a ranking of metals is the calculation's, and may not hold in real contacts. The 25 electron barriers that were calculated at 0.6 eV or less, with 1.5 eV or more for holes, were 0.5 eV too low on average. About a fifth of the library was added after this comparison: most of its magnets, ordered alloys and semimetals, every crystal of over 24 atoms, and those with Pr, Nd or a noble gas. Eleven electron barriers with those metals, seven of them Cr's, were then 0.77 eV off, or 0.43 without Cr on BN, which was 2.2 eV too low. Three more were stopped unfinished.", "properties": {"electron barrier": {"bar": "missed, with an error in a change of substrate of 0.63 eV, against a bar of 0.40 and 1.31 for predicting no change", "least_change_taken_as_resolved": "0.65 eV"}, "hole barrier": {"bar": "missed, with an error in a change of substrate of 0.80 eV, against a bar of 0.40 and 1.71 for predicting no change", "least_change_taken_as_resolved": "0.8 eV"}}, "failed": {"a barrier's change between two metals on one substrate": "an error of 0.44 eV, against a bar of 0.40 and 0.38 for predicting no change", "work of separation": "an error in a change of 1.04 J/m², against a bar of 0.45 and 0.54 for predicting no change"}}, "known_limit": "Against measurements of liquid metals on crystals with a gap, this method's works of separation did worse than predicting no change. They are those of ideal, clean faces, and can be many times the measured ones, above all on diamond, SiC and nitrides.", "warnings": ["r²SCAN often makes a magnetic metal's moments too large, as it may MnPt's.", "Only those faces of Si₃N₄ that have small cells were tried, so it may have one of lower energy.", "Nothing tests how far the two crystals would react in time, or whether this interface could be grown. Other faces, endings or oxygen contents can give very different values."], "caution": "Some of these results are doubtful; see the notes after them.", "substrate": {"formula": "Si3N4", "space_group": "P31c", "lattice_lengths_A": [7.744, 7.744, 5.614], "face": "(10-10)", "cells_in_the_ending": 1, "outer_planes_before_relaxing": "N₂, Si₂N at 0.5 Å, Si at 1.1 Å, Si at 1.7 Å (the cut goes through a plane of N₄, and leaves it partly filled, with N₂)", "on_the_relaxed_bare_face": "each element's outermost atom lies at a depth of 0.0 Å for N and 0.7 Å for Si", "hse06_gap_eV": 6.14, "r2scan_rvv10_gap_without_spin_orbit_coupling_eV": 5.31, "spin_orbit_coupling_included": false, "bare_ionisation_energy_eV": 8.44, "bare_electron_affinity_eV": 2.29}, "film": {"formula": "MnPt", "space_group": "P4/mmm", "lattice_lengths_A": [2.826, 2.826, 3.649], "face": "(110)", "cells_in_the_ending": 1, "outer_planes_before_relaxing": "MnPt, MnPt at 2.0 Å", "on_the_relaxed_bare_face": "each element's outermost atom lies at a depth of 0.0 Å for Mn and 0.2 Å for Pt", "note": "The lattice lengths are the unstrained crystal's, and the bare levels the strained film's.", "bare_work_function_eV": 4.6}, "fit": "6 cells of MnPt(110) on 2 of Si₃N₄(10-10), with [1-10] along [1-210], in 86.9 Å² and 240 atoms; the film is strained by +2.6% and −3.1% in the plane and +0.3% along its normal", "values": {"electron_barrier_eV": 4.1, "hole_barrier_eV": 2.05, "work_of_separation_J_per_m2": 2.3, "shortest_distance_across_A": 1.9, "interface_dipole_eV": -1.79}, "standard_errors": {}, "definitions": {"electron_barrier_eV": "The substrate's conduction edge less the Fermi level.", "hole_barrier_eV": "The Fermi level less the substrate's valence edge.", "work_of_separation_J_per_m2": "The energy to part the interface into two relaxed slabs, with the film still strained.", "shortest_distance_across_A": "The shortest distance between an atom of the substrate and one of the film.", "interface_dipole_eV": "How far joining raises the film's levels against the substrate's, from where a common vacuum level puts them."}, "search": ["the learned potential PET-MAD, with D3's dispersion, relaxed 32 placings of 2 pairs of endings, and has a work of separation of 2.77 J/m² for this one", "Si₃N₄ ends, before relaxing and in one cell of its face, in N₂, Si₂N at 0.5 Å, Si at 1.1 Å, Si at 1.7 Å (the cut goes through a plane of N₄, and leaves it partly filled, with N₂)", "MnPt ends, before relaxing and in one cell of its face, in MnPt, MnPt at 2.0 Å", "MnPt's (110) is (100) on the fcc-like axes that are often used for it", "the potential has no spin, and was given V in place of Mn", "in the search, magnetic MnPt kept its bulk's structure throughout"], "other_endings": ["in the same DFT with Si₃N₄ ending in Si, SiN at 0.7 Å, N₄ at 1.2 Å, Si at 1.7 Å (the cut goes through a plane of Si₂, and leaves it partly filled, with Si), which ranks 0.19 J/m² behind: electron barrier 4.53 eV, hole barrier 1.62 eV, dipole −0.44 eV and work of separation 1.88 J/m², with a bare ionisation energy of 6.66 eV for Si₃N₄ and Mn–N nearest across (its joined cell's furthest atom, of Si, moved 0.78 Å; less sure, for states deep in a bare slab's gap)"], "bonding": "shortest distance across 1.90 Å (Mn–N, the film's atom first); contacts within 1.17 times their covalent radii and 0.7 Å of both atoms' shortest: Mn–N 6.9 per nm² at 1.90–2.19 Å, Pt–N 5.8 per nm² at 2.14–2.29 Å, Pt–Si 8.1 per nm² at 2.32–2.76 Å, Mn–Si 3.5 per nm² at 2.49–2.85 Å", "magnetism": ["bulk MnPt is antiferromagnetic, with 4.0 µB on Mn, which came lowest from 6 collinear starts in VASP's r²SCAN before it was relaxed, by 72 meV for each magnetic atom; longer and non-collinear orders weren't tried, and the real crystal's may differ", "in our DFT code's spheres, which differ from VASP's, its magnetic atoms nearest the interface have 3.3 to 4.1 µB on Mn, against 4.2 µB on Mn at the bare face; inside the slab they have 4.0 µB on Mn", "MnPt's cells are counted as magnetic ones, and its slab's moments needn't cancel", "with spins started as in the bulk, the joined cell has −0.9 µB, and its parts 0.0"], "moments_of_the_structures_atoms_bohr_magnetons": [0.0, 0.0, 0.0, -0.0, 0.0, 0.0, -0.0, 0.0, 0.0, 0.0, 0.0, 0.0, -0.0, -0.0, 0.0, -0.0, 0.0, 0.0, 0.0, 0.0, 0.0, -0.0, -0.0, -0.0, -0.0, 0.0, -0.0, 0.0, 0.0, 0.0, 0.0, -0.0, -0.0, -0.0, -0.0, -0.0, -0.0, -0.0, -0.0, -0.0, -0.0, 0.0, -0.0, 0.0, 0.0, -0.0, -0.0, 0.0, -0.0, 0.0, -0.0, 0.0, -0.0, -0.0, 0.0, 0.0, -0.0, 0.0, -0.0, -0.0, 0.0, 0.0, -0.0, -0.0, -0.0, -0.0, 0.0, -0.0, 0.0, 0.0, 0.0, 0.0, -0.0, 0.01, -0.0, 0.0, -0.01, -0.0, 0.01, 0.0, -0.0, 0.01, 0.05, 0.02, 0.0, 0.0, 0.0, -0.0, 0.0, 0.0, 0.0, 0.0, 0.0, 0.0, 0.0, 0.0, -0.0, -0.0, 0.0, -0.0, 0.0, 0.0, 0.0, 0.0, 0.0, 0.0, -0.0, -0.0, -0.0, 0.0, -0.0, 0.0, 0.0, 0.0, 0.0, -0.0, -0.0, -0.0, -0.0, -0.0, 0.0, -0.0, -0.0, 0.0, 0.0, -0.0, -0.0, -0.0, -0.0, -0.0, 0.0, -0.0, -0.0, 0.0, -0.0, 0.0, 0.0, 0.0, -0.0, 0.0, -0.0, -0.0, 0.0, 0.0, -0.0, 0.0, -0.0, 0.0, 0.0, 0.0, -0.0, -0.0, -0.0, 0.0, 0.0, 0.0, 0.0, 0.0, 0.0, -0.0, 0.0, 0.0, 0.0, 0.0, -0.0, -0.06, 0.01, 0.03, -0.05, -4.22, 4.03, 0.0, -0.02, -4.01, 3.98, 0.0, 0.0, -3.89, 4.12, 0.04, -0.05, -4.22, 4.03, 0.0, -0.02, -4.0, 3.98, 0.0, -0.03, -4.01, 3.65, 0.07, -0.05, -4.22, 4.03, 0.01, -0.02, -4.0, 3.98, 0.0, -0.02, -3.93, 3.27, 0.14, -0.05, -4.22, 4.03, 0.0, -0.02, -4.0, 3.99, 0.03, 0.02, -3.97, 3.57, 0.1, -0.05, -4.21, 4.03, 0.01, -0.01, -4.0, 3.99, 0.02, 0.0, -3.99, 3.29, 0.01, -0.05, -4.22, 4.03, 0.01, -0.01, -4.0, 3.97, 0.03, -0.01, -3.95, 3.7, -0.02], "structure": {"cell_A": [[0.0, 7.744, 0.0], [-11.227, 0.0, 0.0], [0.0, 0.0, 44.8]], "symbols": "N N N Si Si Si Si N N N N N Si Si Si Si N N N N N Si Si Si Si N N N N N N Si Si Si Si N N N N N Si Si Si Si N N N N N Si Si Si Si N N N N N N Si Si Si Si N N N N N Si Si Si Si N N N N N Si Si Si Si N N N N N N Si Si Si Si N N N N N Si Si Si Si N N N N N Si Si Si Si N N N N N N Si Si Si Si N N N N N Si Si Si Si N N N N N Si Si Si Si N N N N N N Si Si Si Si N N N N N Si Si Si Si N N N N N Si Si Si Si N N N Pt Mn Mn Pt Pt Mn Mn Pt Pt Mn Mn Pt Pt Mn Mn Pt Pt Mn Mn Pt Pt Mn Mn Pt Pt Mn Mn Pt Pt Mn Mn Pt Pt Mn Mn Pt Pt Mn Mn Pt Pt Mn Mn Pt Pt Mn Mn Pt Pt Mn Mn Pt Pt Mn Mn Pt Pt Mn Mn Pt Pt Mn Mn Pt Pt Mn Mn Pt Pt Mn Mn Pt", "substrate_atoms": 168, "positions_from_the_learned_potential_A": [[-2.83, 3.97, 7.16], [-4.77, 6.24, 6.57], [-4.1, 1.29, 6.76], [-10.55, 0.01, 7.27], [-3.77, 5.33, 7.46], [-3.86, 2.57, 7.77], [-1.45, 3.57, 8.42], [-5.48, 2.8, 8.66], [-2.6, 2.41, 8.96], [-0.17, 0.0, 8.81], [-4.07, 5.55, 9.13], [-1.34, 5.07, 9.33], [-0.02, 6.18, 9.58], [-0.03, 1.43, 9.85], [-2.82, 5.23, 10.25], [-2.83, 2.24, 10.61], [-4.17, 1.18, 10.83], [-1.27, 1.65, 11.11], [-3.12, 3.85, 11.22], [-5.43, 6.54, 11.27], [-2.62, 6.52, 11.37], [-4.03, 7.45, 11.73], [-1.17, 6.43, 12.31], [-1.17, 1.63, 12.86], [-2.81, 4.09, 12.89], [-1.28, 4.9, 13.13], [-2.59, 2.45, 13.41], [-3.97, 7.74, 13.44], [-1.16, 7.74, 13.44], [-5.4, 2.45, 13.46], [-4.08, 4.9, 13.74], [-0.0, 4.09, 13.98], [-3.97, 1.63, 14.01], [-3.97, 6.43, 14.56], [-1.17, 7.43, 15.13], [-5.4, 6.5, 15.55], [-2.59, 6.54, 15.57], [-0.32, 3.87, 15.67], [-4.08, 1.69, 15.75], [-1.28, 1.16, 16.05], [-0.0, 2.3, 16.32], [-0.0, 5.22, 16.71], [-2.81, 1.35, 16.87], [-2.81, 6.17, 17.26], [-4.08, 5.03, 17.53], [-1.28, 5.56, 17.83], [-3.12, 7.74, 17.91], [-5.4, 2.66, 18.01], [-2.59, 2.63, 18.03], [-3.97, 3.56, 18.44], [-1.17, 2.56, 19.02], [-1.17, 5.5, 19.56], [-2.81, 0.22, 19.59], [-1.28, 1.03, 19.84], [-2.59, 6.32, 20.12], [-3.97, 3.87, 20.14], [-1.16, 3.87, 20.14], [-5.4, 6.32, 20.16], [-4.08, 1.03, 20.45], [-0.0, 0.22, 20.69], [-3.97, 5.5, 20.72], [-3.98, 2.55, 21.26], [-1.18, 3.56, 21.83], [-5.39, 2.62, 22.27], [-2.58, 2.63, 22.26], [-0.41, 7.69, 22.35], [-4.09, 5.56, 22.44], [-1.28, 5.0, 22.82], [-11.21, 6.16, 23.05], [-11.22, 1.33, 23.26], [-2.83, 5.27, 23.58], [-2.81, 2.27, 23.94], [-4.08, 1.15, 24.31], [-1.15, 1.84, 24.43], [-3.26, 3.86, 24.53], [-5.31, 6.54, 24.68], [-2.54, 6.61, 24.66], [-3.94, 7.43, 25.32], [-1.15, 6.47, 25.69], [-0.88, 1.83, 26.14], [-2.93, 3.82, 26.18], [-1.6, 4.93, 26.43], [-2.54, 2.15, 26.58], [-0.9, 0.13, 26.67], [-8.44, 3.97, 7.16], [-10.38, 6.24, 6.57], [-9.71, 1.29, 6.76], [-4.94, 0.01, 7.27], [-9.39, 5.33, 7.46], [-9.47, 2.57, 7.77], [-7.07, 3.57, 8.42], [-11.09, 2.8, 8.66], [-8.21, 2.41, 8.96], [-5.78, 0.0, 8.81], [-9.68, 5.55, 9.13], [-6.95, 5.07, 9.33], [-5.63, 6.18, 9.58], [-5.65, 1.43, 9.85], [-8.43, 5.23, 10.25], [-8.44, 2.24, 10.61], [-9.78, 1.18, 10.83], [-6.88, 1.65, 11.11], [-8.73, 3.85, 11.22], [-11.05, 6.54, 11.27], [-8.23, 6.52, 11.37], [-9.64, 7.45, 11.73], [-6.78, 6.43, 12.31], [-6.78, 1.63, 12.86], [-8.42, 4.09, 12.89], [-6.89, 4.9, 13.13], [-8.2, 2.45, 13.41], [-9.58, 7.74, 13.44], [-6.78, 7.74, 13.44], [-11.01, 2.45, 13.46], [-9.7, 4.9, 13.74], [-5.61, 4.09, 13.98], [-9.59, 1.63, 14.01], [-9.59, 6.43, 14.56], [-6.78, 7.43, 15.13], [-11.01, 6.5, 15.55], [-8.2, 6.54, 15.57], [-5.93, 3.87, 15.67], [-9.7, 1.69, 15.75], [-6.89, 1.16, 16.05], [-5.61, 2.3, 16.32], [-5.61, 5.22, 16.71], [-8.42, 1.35, 16.87], [-8.42, 6.17, 17.26], [-9.7, 5.03, 17.53], [-6.89, 5.56, 17.83], [-8.74, 7.74, 17.91], [-11.01, 2.66, 18.01], [-8.2, 2.63, 18.03], [-9.59, 3.56, 18.44], [-6.78, 2.56, 19.02], [-6.78, 5.5, 19.56], [-8.42, 0.22, 19.59], [-6.89, 1.03, 19.84], [-8.2, 6.32, 20.12], [-9.58, 3.87, 20.14], [-6.78, 3.87, 20.14], [-11.01, 6.32, 20.16], [-9.7, 1.03, 20.45], [-5.61, 0.22, 20.69], [-9.59, 5.5, 20.72], [-9.58, 2.56, 21.22], [-6.76, 3.58, 21.85], [-11.01, 2.63, 22.17], [-8.19, 2.71, 22.21], [-5.95, 0.0, 22.39], [-9.68, 5.53, 22.5], [-6.91, 4.98, 22.88], [-5.61, 6.17, 23.04], [-5.6, 1.34, 23.45], [-8.47, 5.12, 23.72], [-8.44, 2.24, 23.82], [-9.63, 1.0, 23.82], [-6.93, 1.74, 24.52], [-8.95, 3.66, 24.69], [-10.92, 6.53, 24.75], [-8.17, 6.42, 24.88], [-9.48, 7.55, 25.05], [-6.64, 6.4, 25.73], [-7.28, 1.55, 26.22], [-9.37, 3.21, 26.37], [-6.25, 5.03, 26.66], [-9.03, 1.1, 26.26], [-6.46, 0.11, 26.69], [-11.22, 4.84, 38.23], [-9.35, 6.77, 38.23], [-9.35, 4.84, 36.22], [-11.22, 6.77, 36.22], [-11.22, 4.84, 34.22], [-9.35, 6.77, 34.22], [-9.35, 4.84, 32.21], [-11.22, 6.77, 32.21], [-11.22, 4.84, 30.21], [-9.35, 6.77, 30.21], [-9.35, 4.84, 28.21], [-11.22, 6.77, 28.21], [-11.22, 0.97, 38.23], [-9.35, 2.9, 38.23], [-9.35, 0.97, 36.22], [-11.22, 2.9, 36.22], [-11.22, 0.97, 34.22], [-9.35, 2.9, 34.22], [-9.35, 0.97, 32.21], [-11.22, 2.9, 32.21], [-11.22, 0.97, 30.21], [-9.35, 2.9, 30.21], [-9.35, 0.97, 28.21], [-11.22, 2.9, 28.21], [-3.73, 4.84, 38.23], [-1.86, 6.77, 38.23], [-1.86, 4.84, 36.22], [-3.73, 6.77, 36.22], [-3.73, 4.84, 34.22], [-1.86, 6.77, 34.22], [-1.86, 4.84, 32.21], [-3.73, 6.77, 32.21], [-3.73, 4.84, 30.21], [-1.86, 6.77, 30.21], [-1.86, 4.84, 28.21], [-3.73, 6.77, 28.21], [-3.73, 0.97, 38.23], [-1.86, 2.9, 38.23], [-1.86, 0.97, 36.22], [-3.73, 2.9, 36.22], [-3.73, 0.97, 34.22], [-1.86, 2.9, 34.22], [-1.86, 0.97, 32.21], [-3.73, 2.9, 32.21], [-3.73, 0.97, 30.21], [-1.86, 2.9, 30.21], [-1.86, 0.97, 28.21], [-3.73, 2.9, 28.21], [-7.47, 4.84, 38.23], [-5.6, 6.77, 38.23], [-5.6, 4.84, 36.22], [-7.47, 6.77, 36.22], [-7.47, 4.84, 34.22], [-5.6, 6.77, 34.22], [-5.6, 4.84, 32.21], [-7.47, 6.77, 32.21], [-7.47, 4.84, 30.21], [-5.6, 6.77, 30.21], [-5.6, 4.84, 28.21], [-7.47, 6.77, 28.21], [-7.47, 0.97, 38.23], [-5.6, 2.9, 38.23], [-5.6, 0.97, 36.22], [-7.47, 2.9, 36.22], [-7.47, 0.97, 34.22], [-5.6, 2.9, 34.22], [-5.6, 0.97, 32.21], [-7.47, 2.9, 32.21], [-7.47, 0.97, 30.21], [-5.6, 2.9, 30.21], [-5.6, 0.97, 28.21], [-7.47, 2.9, 28.21]], "relaxed_positions_A": [[-2.83, 3.97, 7.16], [-4.77, 6.24, 6.57], [-4.1, 1.29, 6.76], [-10.55, 0.01, 7.27], [-3.77, 5.33, 7.46], [-3.86, 2.57, 7.77], [-1.45, 3.57, 8.42], [-5.48, 2.8, 8.66], [-2.6, 2.41, 8.96], [-0.17, 0.0, 8.81], [-4.07, 5.55, 9.13], [-1.34, 5.07, 9.33], [-0.02, 6.18, 9.58], [-0.03, 1.43, 9.85], [-2.82, 5.23, 10.25], [-2.83, 2.24, 10.61], [-4.17, 1.18, 10.83], [-1.27, 1.65, 11.11], [-3.12, 3.85, 11.22], [-5.43, 6.54, 11.27], [-2.62, 6.52, 11.37], [-4.03, 7.45, 11.73], [-1.17, 6.43, 12.31], [-1.17, 1.63, 12.86], [-2.81, 4.09, 12.89], [-1.28, 4.9, 13.13], [-2.59, 2.45, 13.41], [-3.97, 7.74, 13.44], [-1.16, 7.74, 13.44], [-5.4, 2.45, 13.46], [-4.08, 4.9, 13.74], [-0.0, 4.09, 13.98], [-3.97, 1.63, 14.01], [-3.97, 6.43, 14.56], [-1.17, 7.43, 15.13], [-5.4, 6.5, 15.55], [-2.59, 6.54, 15.57], [-0.32, 3.87, 15.67], [-4.08, 1.69, 15.75], [-1.28, 1.16, 16.05], [-0.0, 2.3, 16.32], [-0.0, 5.22, 16.71], [-2.81, 1.35, 16.87], [-2.81, 6.17, 17.26], [-4.08, 5.03, 17.53], [-1.28, 5.56, 17.83], [-3.12, 7.74, 17.91], [-5.4, 2.66, 18.01], [-2.59, 2.63, 18.03], [-3.97, 3.56, 18.44], [-1.17, 2.56, 19.02], [-1.17, 5.5, 19.56], [-2.81, 0.22, 19.59], [-1.28, 1.03, 19.84], [-2.59, 6.32, 20.12], [-3.97, 3.87, 20.14], [-1.16, 3.87, 20.14], [-5.4, 6.32, 20.16], [-4.08, 1.03, 20.45], [-0.0, 0.22, 20.69], [-3.97, 5.5, 20.72], [-3.97, 2.55, 21.27], [-1.19, 3.57, 21.84], [-5.38, 2.62, 22.27], [-2.6, 2.65, 22.31], [-0.42, 7.7, 22.34], [-4.09, 5.54, 22.45], [-1.27, 5.02, 22.79], [-11.21, 6.18, 23.04], [-11.24, 1.34, 23.26], [-2.8, 5.29, 23.58], [-2.81, 2.3, 24.03], [-4.1, 1.16, 24.38], [-1.14, 1.83, 24.48], [-3.18, 3.91, 24.6], [-5.35, 6.43, 24.76], [-2.53, 6.62, 24.65], [-3.95, 7.37, 25.35], [-1.12, 6.54, 25.69], [-0.87, 1.81, 26.19], [-2.71, 3.99, 26.24], [-1.4, 5.05, 26.5], [-2.47, 2.32, 26.64], [-0.82, 0.15, 26.73], [-8.44, 3.97, 7.16], [-10.38, 6.24, 6.57], [-9.71, 1.29, 6.76], [-4.94, 0.01, 7.27], [-9.39, 5.33, 7.46], [-9.47, 2.57, 7.77], [-7.07, 3.57, 8.42], [-11.09, 2.8, 8.66], [-8.21, 2.41, 8.96], [-5.78, 0.0, 8.81], [-9.68, 5.55, 9.13], [-6.95, 5.07, 9.33], [-5.63, 6.18, 9.58], [-5.65, 1.43, 9.85], [-8.43, 5.23, 10.25], [-8.44, 2.24, 10.61], [-9.78, 1.18, 10.83], [-6.88, 1.65, 11.11], [-8.73, 3.85, 11.22], [-11.05, 6.54, 11.27], [-8.23, 6.52, 11.37], [-9.64, 7.45, 11.73], [-6.78, 6.43, 12.31], [-6.78, 1.63, 12.86], [-8.42, 4.09, 12.89], [-6.89, 4.9, 13.13], [-8.2, 2.45, 13.41], [-9.58, 7.74, 13.44], [-6.78, 7.74, 13.44], [-11.01, 2.45, 13.46], [-9.7, 4.9, 13.74], [-5.61, 4.09, 13.98], [-9.59, 1.63, 14.01], [-9.59, 6.43, 14.56], [-6.78, 7.43, 15.13], [-11.01, 6.5, 15.55], [-8.2, 6.54, 15.57], [-5.93, 3.87, 15.67], [-9.7, 1.69, 15.75], [-6.89, 1.16, 16.05], [-5.61, 2.3, 16.32], [-5.61, 5.22, 16.71], [-8.42, 1.35, 16.87], [-8.42, 6.17, 17.26], [-9.7, 5.03, 17.53], [-6.89, 5.56, 17.83], [-8.74, 7.74, 17.91], [-11.01, 2.66, 18.01], [-8.2, 2.63, 18.03], [-9.59, 3.56, 18.44], [-6.78, 2.56, 19.02], [-6.78, 5.5, 19.56], [-8.42, 0.22, 19.59], [-6.89, 1.03, 19.84], [-8.2, 6.32, 20.12], [-9.58, 3.87, 20.14], [-6.78, 3.87, 20.14], [-11.01, 6.32, 20.16], [-9.7, 1.03, 20.45], [-5.61, 0.22, 20.69], [-9.59, 5.5, 20.72], [-9.59, 2.56, 21.22], [-6.75, 3.58, 21.85], [-11.03, 2.63, 22.16], [-8.19, 2.71, 22.18], [-5.9, -0.02, 22.41], [-9.68, 5.54, 22.49], [-6.92, 4.98, 22.88], [-5.61, 6.15, 23.08], [-5.58, 1.34, 23.46], [-8.48, 5.13, 23.72], [-8.43, 2.23, 23.77], [-9.63, 1.02, 23.75], [-6.93, 1.73, 24.48], [-8.95, 3.65, 24.66], [-10.92, 6.59, 24.72], [-8.2, 6.44, 24.87], [-9.49, 7.59, 24.99], [-6.71, 6.41, 25.8], [-7.27, 1.54, 26.18], [-9.36, 3.03, 26.27], [-6.87, 5.25, 27.07], [-9.02, 1.14, 26.18], [-6.51, 0.13, 26.73], [-11.07, 5.05, 38.25], [-9.2, 6.98, 38.25], [-9.2, 5.05, 36.25], [-11.07, 6.98, 36.25], [-11.07, 5.05, 34.24], [-9.2, 6.98, 34.24], [-9.19, 5.03, 32.25], [-11.07, 6.98, 32.24], [-11.03, 5.0, 30.24], [-9.2, 6.98, 30.28], [-9.22, 5.14, 28.17], [-11.04, 6.96, 28.4], [-11.07, 1.17, 38.25], [-9.2, 3.11, 38.25], [-9.2, 1.17, 36.25], [-11.07, 3.11, 36.25], [-11.07, 1.17, 34.24], [-9.2, 3.11, 34.24], [-9.2, 1.18, 32.22], [-11.06, 3.11, 32.25], [-11.11, 1.23, 30.24], [-9.19, 3.1, 30.17], [-9.19, 1.08, 28.26], [-10.95, 3.09, 27.96], [-3.58, 5.05, 38.25], [-1.71, 6.98, 38.25], [-1.71, 5.05, 36.25], [-3.58, 6.98, 36.25], [-3.58, 5.05, 34.24], [-1.71, 6.98, 34.24], [-1.71, 5.04, 32.24], [-3.59, 6.98, 32.26], [-3.59, 5.08, 30.24], [-1.74, 6.99, 30.29], [-1.71, 5.17, 28.38], [-3.74, 6.93, 27.82], [-3.58, 1.17, 38.25], [-1.71, 3.11, 38.25], [-1.71, 1.17, 36.25], [-3.58, 3.11, 36.25], [-3.58, 1.17, 34.24], [-1.71, 3.11, 34.24], [-1.72, 1.18, 32.24], [-3.59, 3.12, 32.24], [-3.62, 1.16, 30.25], [-1.68, 3.12, 30.22], [-1.93, 0.97, 28.28], [-3.56, 3.18, 28.32], [-7.32, 5.05, 38.25], [-5.45, 6.98, 38.25], [-5.45, 5.05, 36.25], [-7.32, 6.98, 36.25], [-7.32, 5.05, 34.24], [-5.45, 6.98, 34.24], [-5.46, 5.04, 32.25], [-7.32, 6.99, 32.24], [-7.35, 4.98, 30.28], [-5.41, 6.97, 30.26], [-5.37, 4.98, 28.21], [-7.3, 6.88, 28.45], [-7.32, 1.17, 38.25], [-5.45, 3.11, 38.25], [-5.45, 1.17, 36.25], [-7.32, 3.11, 36.25], [-7.32, 1.17, 34.24], [-5.45, 3.11, 34.24], [-5.47, 1.18, 32.24], [-7.32, 3.09, 32.23], [-7.31, 1.2, 30.2], [-5.48, 3.11, 30.18], [-5.37, 1.16, 28.13], [-7.42, 3.17, 27.88]], "largest_force_eV_per_A": 0.165}, "notes_on_the_results": {"warnings": ["Si₃N₄'s bare levels, and so the dipole, are those of its partly filled plane, and may be far from a real surface's. So may the line-up, where the crystals hardly bond.", "The joined cell has rearranged, moving an atom of N in Si₃N₄ by 1.7 Å, and another search could end elsewhere.", "The crystals have begun to react or mix, and the values include that. These atoms have lost at least half of their shortest bonds to their own crystal, and are bonded to the other: 1 N of Si₃N₄ (from Si to Mn).", "Alone, the slab of Si₃N₄ has rearranged, moving an atom of N by 1.2 Å. Its bare levels are that slab's, and the work is measured against it."]}, "run_times": ["structure search with the learned potential PET-MAD and D3 (240 atoms): 1,099 s on 16 vCPUs (AMD EPYC).", "r²SCAN+rVV10 potentials and edges of a bulk crystal in our DFT code (28 atoms): 8 s on 16 vCPUs (AMD EPYC).", "HSE06 band edges of a bulk crystal in our DFT code (28 atoms): 12 s on 16 vCPUs (AMD EPYC).", "r²SCAN+rVV10 relaxation of a slab in our DFT code, 6 runs (72 to 240 atoms): 63 to 3,800 s each on 16 vCPUs (AMD EPYC, Intel Xeon).", "r²SCAN+rVV10 single point of a slab in our DFT code, 2 runs (240 atoms): 678 to 684 s each on 60 vCPUs (Intel Xeon).", "r²SCAN+rVV10 single point of a slab in our DFT code, 3 runs (72 to 168 atoms): 58 to 122 s each on 16 vCPUs (AMD EPYC)."]}